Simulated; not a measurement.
{"material": "F-43m CdS(110) on Pnma LaScO₃(001)", "family": "junctions of semiconductors and insulators", "design": {"substrate": "LaScO3", "film": "CdS F-43m", "fit": 1}, "method": "One abrupt interface between two stoichiometric slabs in vacuum, at 0 K, with the film strained to the substrate. Indices are on the axes of each space group's standard setting. Each crystal was relaxed beforehand in r²SCAN+rVV10 in VASP. The learned potential PET-MAD ranked its faces and endings, and with D3 chose the arrangement, and but for magnetic metals and some other magnets set the film's thinning and inner displacements and each slab's far face, which DFT holds as they are. r²SCAN+rVV10 in our DFT code (PAW, 480 eV, dipole correction) relaxed up to 6 Å on each side of the interface, and the same atoms of each slab alone, for up to three pairs of endings. The values are those of the pair with the highest work of separation less the cost of its two cuts, which is the potential's less what the bare slabs gain in DFT. Band edges are those of the unstrained bulk crystals in HSE06, plus any spin–orbit shift from r²SCAN in VASP, lined up by the atoms' potentials in each slab's middle, and followed to the interface along any field there.", "check_against_measurements": {"summary": "The valence offsets were compared with published measurements on 103 pairs, whatever face was measured, and the conduction offsets on 40, many of them derived from measured gaps. They were 0.91 and 0.93 eV off (root mean square). Half of the valence offsets were within 0.38 eV, but 19 missed by over 1 eV, and the worst by 3.9 eV. Sorted afterwards, those with a face that is said to be made neutral by a partly filled plane, or with a warning of a field, did no better than predicting no change, and those with a gap of over 6 eV were about 1.2 eV off. The work and the dipole are unchecked. About a fifth of the library was added after this comparison: most of its magnets, ordered alloys and semimetals, every crystal of over 24 atoms, and those with Pr, Nd or a noble gas.", "properties": {"valence offset": {"bar": "missed, with a mean error in a change of 0.92 eV, against a bar of 0.35 and 1.76 for predicting no change", "least_change_taken_as_resolved": "0.95 eV"}, "conduction offset": {"bar": "missed, with a mean error in a change of 0.70 eV, against a bar of 0.35 and 1.42 for predicting no change", "least_change_taken_as_resolved": "0.95 eV"}}}, "known_limit": "Our DFT code often warns that a k-mesh, which is shifted off Γ, lacks the crystal's symmetry. For 107 bulk crystals with that warning, the HSE06 gaps were within 0.1 eV of VASP's. Its effect on the slabs is untested.", "warnings": ["Nothing tests how far the two crystals would react in time, or whether this interface could be grown. Other faces, endings or oxygen contents can give very different values."], "substrate": {"formula": "LaScO3", "space_group": "Pnma", "lattice_lengths_A": [5.786, 8.083, 5.672], "face": "(001)", "cells_in_the_ending": 1, "outer_planes_before_relaxing": "O₂, O at 0.6 Å, La₂Sc₂ at 1.2 Å, O at 1.7 Å", "on_the_relaxed_bare_face": "each element's outermost atom lies at a depth of 0.0 Å for O, 0.6 Å for La and 0.9 Å for Sc", "hse06_gap_eV": 5.84, "r2scan_rvv10_gap_without_spin_orbit_coupling_eV": 4.51, "spin_orbit_coupling_included": true, "bare_ionisation_energy_eV": 6.61, "bare_electron_affinity_eV": 0.77}, "film": {"formula": "CdS", "space_group": "F-43m", "lattice_lengths_A": [5.862, 5.862, 5.862], "face": "(110)", "cells_in_the_ending": 1, "outer_planes_before_relaxing": "CdS, CdS at 2.1 Å", "on_the_relaxed_bare_face": "each element's outermost atom lies at a depth of 0.0 Å for S and 0.7 Å for Cd", "note": "The lattice lengths are the unstrained crystal's, and the bare levels the strained film's.", "hse06_gap_eV": 2.11, "r2scan_rvv10_gap_without_spin_orbit_coupling_eV": 1.5, "spin_orbit_coupling_included": true, "bare_ionisation_energy_eV": 6.68, "bare_electron_affinity_eV": 4.57}, "fit": "2 cells of CdS(110) on 1 of LaScO₃(001), with [001] along [100], in 46.8 Å² and 114 atoms; the film is strained by −1.3% and −2.5% in the plane and +2.0% along its normal", "values": {"valence_offset_eV": 0.82, "conduction_offset_eV": -2.91, "work_of_separation_J_per_m2": 1.22, "shortest_distance_across_A": 2.28, "interface_dipole_eV": 0.88, "alignment": "straddling (type I), with the lower conduction edge in CdS and the higher valence edge in CdS"}, "standard_errors": {}, "definitions": {"valence_offset_eV": "The film's valence edge less the substrate's.", "conduction_offset_eV": "The film's conduction edge less the substrate's.", "work_of_separation_J_per_m2": "The energy to part the interface into two relaxed slabs, with the film still strained.", "shortest_distance_across_A": "The shortest distance between an atom of the substrate and one of the film.", "interface_dipole_eV": "How far joining raises the film's levels against the substrate's, from where a common vacuum level puts them."}, "search": ["the learned potential PET-MAD, with D3's dispersion, relaxed 32 placings of 2 pairs of endings, and has a work of separation of 1.31 J/m² for this one", "LaScO₃ ends, before relaxing and in one cell of its face, in O₂, O at 0.6 Å, La₂Sc₂ at 1.2 Å, O at 1.7 Å", "CdS ends, before relaxing and in one cell of its face, in CdS, CdS at 2.1 Å"], "other_endings": ["in the same DFT with LaScO₃ ending in O, O at 0.5 Å, O at 1.1 Å, La₂Sc₂ at 1.7 Å (the cut goes through a plane of O₂, and leaves it partly filled, with O), which ranks 0.09 J/m² behind: valence offset +0.79 eV, conduction offset −2.94 eV, dipole +0.88 eV and work of separation 1.22 J/m², with a bare ionisation energy of 6.58 eV for LaScO₃ and Cd–O nearest across (its joined cell's furthest atom, of O, moved 2.93 Å; less sure, for a rearranged joined cell and a rearranged bare slab)"], "bonding": "shortest distance across 2.28 Å (Cd–O, the film's atom first); contacts within 1.17 times their covalent radii and 0.7 Å of both atoms' shortest: Cd–O 6.4 per nm² at 2.28–2.36 Å, S–Sc 4.3 per nm² at 2.78 Å, S–La 8.6 per nm² at 3.30–3.33 Å", "structure": {"cell_A": [[5.786, 0.0, 0.0], [0.0, 8.083, 0.0], [0.0, 0.0, 56.0]], "symbols": "O O O La Sc Sc La O O O O O O La Sc Sc La O O O O O O La Sc Sc La O O O O O O La Sc Sc La O O O O O O La Sc Sc La O O O O O O La Sc Sc La O O O O O O La Sc Sc La O O O Cd S Cd S Cd S Cd S Cd S Cd S Cd S Cd S Cd S Cd S Cd S Cd S Cd S Cd S Cd S Cd S Cd S Cd S Cd S Cd S Cd S Cd S", "substrate_atoms": 70, "positions_from_the_learned_potential_A": [[2.02, 3.92, 7.28], [2.03, 0.13, 7.28], [0.11, 6.06, 7.73], [3.05, 2.03, 8.1], [0.2, 8.04, 8.18], [0.2, 4.09, 8.18], [2.76, 6.07, 8.02], [5.53, 2.02, 8.32], [4.12, 4.44, 9.29], [4.12, 7.68, 9.29], [1.12, 4.36, 9.92], [1.13, 7.76, 9.91], [2.67, 2.02, 10.39], [5.51, 6.06, 10.87], [2.92, 8.08, 10.95], [2.92, 4.04, 10.95], [0.25, 2.02, 11.02], [3.1, 6.06, 11.51], [4.59, 3.58, 12.13], [4.59, 0.46, 12.13], [1.71, 3.61, 12.63], [1.71, 0.43, 12.63], [0.19, 6.06, 13.22], [3.15, 2.02, 13.72], [0.0, 0.0, 13.78], [0.0, 4.04, 13.78], [2.64, 6.06, 13.85], [5.6, 2.02, 14.35], [4.07, 4.47, 14.94], [4.07, 7.66, 14.94], [1.18, 4.47, 15.46], [1.18, 7.66, 15.46], [2.71, 2.02, 16.06], [5.53, 6.06, 16.56], [2.89, 0.0, 16.62], [2.89, 4.04, 16.62], [0.25, 2.02, 16.68], [3.08, 6.06, 17.18], [4.61, 3.61, 17.78], [4.61, 0.43, 17.78], [1.71, 3.61, 18.3], [1.71, 0.43, 18.3], [0.19, 6.06, 18.89], [3.15, 2.02, 19.39], [0.0, 0.0, 19.46], [0.0, 4.04, 19.46], [2.64, 6.06, 19.52], [5.6, 2.02, 20.02], [4.07, 4.47, 20.61], [4.07, 7.66, 20.61], [1.21, 4.45, 21.12], [1.21, 7.67, 21.12], [2.71, 2.02, 21.72], [5.51, 6.06, 22.19], [2.91, 0.02, 22.31], [2.91, 4.02, 22.31], [0.29, 2.03, 22.33], [3.06, 6.06, 22.84], [4.76, 3.78, 23.24], [4.76, 0.26, 23.24], [1.78, 3.56, 24.07], [1.78, 0.48, 24.07], [0.25, 6.07, 24.61], [2.9, 2.02, 25.51], [5.65, 0.01, 25.0], [5.65, 4.03, 25.01], [2.64, 6.07, 25.16], [5.3, 2.02, 25.45], [4.01, 4.44, 26.07], [4.0, 7.69, 26.06], [0.01, 2.01, 48.04], [1.22, 4.03, 48.72], [2.48, 4.02, 46.56], [3.98, 2.0, 46.37], [5.41, 1.99, 44.28], [1.13, 4.01, 44.37], [2.47, 4.0, 42.23], [3.98, 1.98, 42.22], [5.36, 1.98, 40.11], [1.08, 4.0, 40.11], [2.47, 4.0, 38.0], [3.98, 1.98, 38.0], [5.36, 1.98, 35.89], [1.08, 4.0, 35.88], [2.47, 4.0, 33.77], [3.98, 1.98, 33.77], [5.32, 1.99, 31.66], [1.1, 3.98, 31.65], [2.51, 4.09, 29.57], [3.95, 2.01, 29.51], [5.64, 2.03, 27.73], [1.2, 4.14, 27.42], [0.01, 6.05, 48.04], [1.22, 8.07, 48.72], [2.48, 8.06, 46.56], [3.98, 6.04, 46.37], [5.41, 6.03, 44.28], [1.13, 8.05, 44.37], [2.47, 8.04, 42.23], [3.98, 6.02, 42.22], [5.36, 6.02, 40.11], [1.08, 8.04, 40.11], [2.47, 8.04, 38.0], [3.98, 6.02, 38.0], [5.36, 6.02, 35.89], [1.08, 8.04, 35.88], [2.47, 8.04, 33.77], [3.98, 6.02, 33.77], [5.46, 6.03, 31.75], [1.1, 0.01, 31.65], [2.5, 8.01, 29.57], [4.04, 6.05, 29.67], [5.08, 6.07, 27.42], [1.2, 7.99, 27.42]], "relaxed_positions_A": [[2.02, 3.92, 7.28], [2.03, 0.13, 7.28], [0.11, 6.06, 7.73], [3.05, 2.03, 8.1], [0.2, 8.04, 8.18], [0.2, 4.09, 8.18], [2.76, 6.07, 8.02], [5.53, 2.02, 8.32], [4.12, 4.44, 9.29], [4.12, 7.68, 9.29], [1.12, 4.36, 9.92], [1.13, 7.76, 9.91], [2.67, 2.02, 10.39], [5.51, 6.06, 10.87], [2.92, 8.08, 10.95], [2.92, 4.04, 10.95], [0.25, 2.02, 11.02], [3.1, 6.06, 11.51], [4.59, 3.58, 12.13], [4.59, 0.46, 12.13], [1.71, 3.61, 12.63], [1.71, 0.43, 12.63], [0.19, 6.06, 13.22], [3.15, 2.02, 13.72], [0.0, 0.0, 13.78], [0.0, 4.04, 13.78], [2.64, 6.06, 13.85], [5.6, 2.02, 14.35], [4.07, 4.47, 14.94], [4.07, 7.66, 14.94], [1.18, 4.47, 15.46], [1.18, 7.66, 15.46], [2.71, 2.02, 16.06], [5.53, 6.06, 16.56], [2.89, 0.0, 16.62], [2.89, 4.04, 16.62], [0.25, 2.02, 16.68], [3.08, 6.06, 17.18], [4.61, 3.61, 17.78], [4.61, 0.43, 17.78], [1.71, 3.61, 18.3], [1.71, 0.43, 18.3], [0.19, 6.06, 18.89], [3.15, 2.02, 19.39], [0.0, 0.0, 19.46], [0.0, 4.04, 19.46], [2.64, 6.06, 19.52], [5.6, 2.02, 20.02], [4.07, 4.47, 20.61], [4.07, 7.66, 20.61], [1.2, 4.43, 21.13], [1.2, 7.69, 21.13], [2.74, 2.02, 21.75], [5.52, 6.06, 22.2], [2.91, 0.01, 22.32], [2.91, 4.03, 22.32], [0.29, 2.02, 22.33], [3.03, 6.06, 22.85], [4.75, 3.79, 23.26], [4.75, 0.26, 23.26], [1.78, 3.56, 24.08], [1.78, 0.48, 24.08], [0.25, 6.06, 24.65], [2.91, 2.02, 25.49], [5.66, 0.01, 25.01], [5.66, 4.03, 25.01], [2.65, 6.06, 25.18], [5.33, 2.02, 25.47], [4.03, 4.44, 26.1], [4.03, 7.69, 26.1], [0.05, 2.03, 48.07], [1.26, 4.05, 48.75], [2.52, 4.05, 46.6], [4.02, 2.03, 46.4], [5.45, 2.02, 44.31], [1.17, 4.04, 44.41], [2.51, 4.02, 42.26], [4.02, 2.0, 42.26], [5.4, 2.0, 40.15], [1.12, 4.02, 40.15], [2.51, 4.02, 38.03], [4.02, 2.0, 38.03], [5.4, 2.0, 35.92], [1.12, 4.02, 35.92], [2.51, 4.02, 33.81], [4.02, 2.0, 33.8], [5.36, 2.01, 31.67], [1.13, 3.99, 31.69], [2.52, 4.1, 29.57], [3.96, 2.01, 29.55], [5.64, 2.02, 27.73], [1.22, 4.13, 27.44], [0.05, 6.07, 48.07], [1.26, 8.09, 48.75], [2.52, 8.09, 46.6], [4.02, 6.07, 46.4], [5.45, 6.06, 44.31], [1.17, 8.08, 44.41], [2.51, 8.07, 42.26], [4.02, 6.05, 42.26], [5.4, 6.04, 40.15], [1.12, 8.07, 40.15], [2.51, 8.07, 38.03], [4.02, 6.05, 38.03], [5.4, 6.04, 35.92], [1.12, 8.07, 35.92], [2.51, 8.07, 33.81], [4.02, 6.05, 33.8], [5.49, 6.05, 31.76], [1.13, 0.02, 31.69], [2.52, 8.01, 29.57], [4.06, 6.05, 29.69], [5.11, 6.06, 27.42], [1.22, 7.99, 27.44]], "largest_force_eV_per_A": 0.006}, "run_times": ["structure search with the learned potential PET-MAD and D3 (114 atoms): 323 s on 16 vCPUs (AMD EPYC).", "r²SCAN+rVV10 potentials and edges of a bulk crystal in our DFT code, 2 runs (2 to 20 atoms): 11 to 13 s each on 16 vCPUs (AMD EPYC, Intel Xeon).", "HSE06 band edges of a bulk crystal in our DFT code (20 atoms): 10 s on 60 vCPUs (AMD EPYC).", "HSE06 band edges of a bulk crystal in our DFT code (2 atoms): 7 s on 16 vCPUs (Intel Xeon).", "r²SCAN+rVV10 relaxation of a slab in our DFT code, 5 runs (44 to 114 atoms): 17 to 346 s each on 16 vCPUs (AMD EPYC, Intel Xeon).", "r²SCAN+rVV10 single point of a slab in our DFT code, 5 runs (44 to 114 atoms): 24 to 195 s each on 16 vCPUs (AMD EPYC, Intel Xeon)."]}